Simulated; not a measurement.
{"property": "how strain changes a point defect's energies", "host": "rhombohedral LaAlO3", "formula": "LaAlO3", "defect": "F on a site of O paired with a vacancy of La", "symbol": "F_O–v_La", "method": "Plane-wave PAW DFT, in a supercell of 160 sites with one k-point away from Γ, Gaussian smearing of 0.01 eV and no symmetry, at 0 K and without vibrations, dispersion or spin–orbit coupling. Each charge starts from its own lowest site, structure and spin, which a search of many sites, rebonded shapes and random moves had found in r²SCAN and HSE06, without strain and with an older build. HSE06 relaxed the atoms to 0.005 eV/Å without strain, and to 0.01 at each strain of the series. DD-r²SCAN, r²SCAN and HSEsol each moved the atoms again, without strain. Each method has its own lattice and elastic constants, and its cutoff's middle is 510 eV in HSE06, 570 eV in DD-r²SCAN, 570 eV in r²SCAN and 570 eV in HSEsol. DD-r²SCAN is a dielectric-dependent global hybrid on r²SCAN, whose 22.6% of exact exchange is the inverse of r²SCAN's optical permittivity. Each relaxed cell was searched for lower electronic states, with an open shell's net spin held. A strained one starts from the unstrained structure and magnetic order, so another form may come lower under strain. Dipoles come from the stress less the perfect supercell's, averaged over the defect's own symmetry. Charged formation energies have Kumagai and Oba's correction, with r²SCAN's static permittivity and its slope in the strain. Their dipoles take the band edge's own slope, in place of the program's estimated offset.", "known_error": "Against measurements, and as a share of their mean size, HSE06 missed the volumes of 12 dopants in Si, Ge, GaAs and diamond by 20% on average, the pressure shifts of 16 levels in Si, Ge, GaAs and InP by 19%, and the traceless dipoles of 6 defects in Si and diamond by 26%, with every clear sign right. Most of those levels' shifts are largely the band's own. No other host was checked, and so no oxide or nitride.", "definitions": "Strain and stress are positive in tension. The conventional cell's a lies along x and its b in the plane of x and y, and tensors are listed as xx, yy, zz, yz, xz and xy. The elastic dipole is minus the formation energy's slope in the strain, with the atoms' chemical potentials fixed. The relaxation volume is that energy's slope in the pressure, where 1 Å³ is 6.24 meV/GPa. It's the crystal's change of volume at a fixed number of sites. An atom's listed neighbours are only its nearest, and may leave out bonds that are over about a tenth longer. So these volumes and the series leave out the new site that a vacancy's atom may take elsewhere, which its formation volume and enthalpy would include. A charged defect's values depend on where its electrons go, and have the Fermi level tied to the valence band's top unless they name the conduction band. Where a strain splits either edge, dipoles and slopes take its mean, while the series takes the highest valence state and the lowest conduction one. Under biaxial strain the crystal is a film on the named plane with a free face, and under uniaxial stress a bar along the named direction with free sides, both by linear elasticity. Slopes are for the printed orientation under each equivalent plane or direction. The series takes at each sign the one that lowers the energy most, as if the defect could turn. Each charge is oriented and turned by itself, so the difference of two charges' printed slopes needn't be a level's. The values hold only for the printed form and its copies under the host's symmetry. Any form on an unlike site or along an unlike bond wasn't strained, though it can lie close in energy and have slopes of the other sign.", "notes": ["This host's stress is far from linear in a strain of 1%, so its elastic constants, and the volumes and slopes that rest on them, are rough.", "By the search it can also take the charge +1 and +2, at which it wasn't strained.", "All the methods share a supercell and k-point that needn't have the host's symmetry. Where an unpaired electron has nearly equal orbitals to choose from, that can pick one or turn the dipole.", "r²SCAN has no value for the charge 0, since its spin was shared out differently.", "At a uniaxial strain of +1% in HSE06, the charge 0 may have changed its form, as its energy is 16 meV higher than the stresses account for.", "The series has no value for the charge 0 at a biaxial strain of -2%, since the whole supercell distorted, so the strained host may not be stable around it.", "r²SCAN has no value for the charge -1, since its spin was shared out differently.", "At a biaxial strain of -2% in HSE06, the charge -1 may have changed its form, as an atom moved 0.21 Å and its energy is 221 meV higher than the stresses account for.", "At a uniaxial strain of +1% in HSE06, the charge -1 may have changed its form, as its energy is 16 meV higher than the stresses account for.", "At a biaxial strain of -2% in HSE06, the charge -2 may have changed its form, as an atom moved 0.20 Å and its energy is 224 meV higher than the stresses account for.", "At a uniaxial strain of +1% in HSE06, the charge -2 may have changed its form, as its energy is 17 meV higher than the stresses account for."], "host_crystal": {"space_group": "R-3c", "a_b_c_Å": {"HSE06": [5.359, 5.359, 13.07], "DD-r²SCAN": [5.341, 5.341, 13.046], "r²SCAN": [5.369, 5.369, 13.111], "HSEsol": [5.32, 5.32, 12.979]}, "volume_per_atom_Å3": {"HSE06": 10.83, "DD-r²SCAN": 10.74, "r²SCAN": 10.91, "HSEsol": 10.6}, "bulk_modulus_GPa": {"HSE06": 200, "DD-r²SCAN": 211, "r²SCAN": 200, "HSEsol": 211}, "elastic_constants_in_HSE06_GPa": {"C11": 333, "C12": 166, "C13": 95, "C14": 47, "C24": -47, "C33": 425, "C44": 115, "C56": 47, "C66": 83}, "band_gap_eV": {"HSE06": 5.46, "DD-r²SCAN": 6.22, "r²SCAN": 4.39, "HSEsol": 5.35}, "gap_under_pressure_meV_per_GPa": {"HSE06": -9.1, "DD-r²SCAN": -8.3, "r²SCAN": -5.9, "HSEsol": -11.1}, "dipole_to_add_per_unit_charge_for_the_conduction_band_in_HSE06_eV": [-3.9, -3.9, 2.6, 0.0, 0.0, 0.0]}, "states": [{"charge": 0, "net_spin_μB": 2, "structure_in_HSE06": {"point_group_within_0.04_Å": "2", "in_words": "One F has 2 Al at 1.97 Å and 2 La at 2.69 Å, and lies on a site of O, which in the perfect crystal has 6 neighbours at a mean 2.42 Å. A site of La, which in the perfect crystal has 12 neighbours at a mean 2.68 Å, is empty, with 1 F at 2.49 Å, 2 O at 2.50 Å and 9 O at 2.78 to 2.90 Å from its middle. The largest moments, in μB, are 0.71 on O and 0.71 on O.", "nearest_atoms_Å": ["F 1.26 0.00 0.00", "Al 1.42 1.61 1.13", "Al 1.42 -1.61 -1.13", "O -2.48 2.16 0.00", "O -2.48 -2.16 0.00", "La 1.39 1.55 -2.20", "La 1.39 -1.55 2.20", "O 0.23 2.51 0.00", "O 0.23 -2.51 0.00", "O 0.10 0.95 2.26", "O 0.10 -0.95 -2.27", "O -2.71 -0.67 -2.26", "O -2.71 0.67 2.26", "O -1.06 1.62 -2.26", "O -1.07 -1.62 2.26", "O -4.14 0.00 0.00"]}, "Bader_charges_and_volumes_in_HSE06": "F -0.91 e and 11.8 Å³; the perfect host's Al +2.59 e and 3.1 Å³; the perfect host's La +2.19 e and 16.3 Å³; the perfect host's O -1.59 e and 11.6 Å³", "elastic_dipole_eV": {"HSE06": [-0.8, 0.9, 0.1, 0.4, 0.0, 0.0], "DD-r²SCAN": [0.0, 1.8, 0.1, 0.3, 0.0, 0.0], "HSEsol": [-0.7, 0.7, -0.1, 0.3, 0.0, 0.0]}, "relaxation_volume_Å3": {"HSE06": 0.1, "DD-r²SCAN": 0.5, "HSEsol": 0.0}, "slopes_of_the_formation_energy": {"meV_per_%_of_biaxial_strain": {"(0 0 1)": {"HSE06": 0, "DD-r²SCAN": -17, "HSEsol": 0}}, "meV_per_%_of_strain_under_uniaxial_stress": {"[1 0 0]": {"HSE06": 15, "DD-r²SCAN": 12, "HSEsol": 14}, "[1 1 0], [0 1 0]": {"HSE06": -8, "DD-r²SCAN": -12, "HSEsol": -7}}}}, {"charge": -1, "net_spin_μB": 1, "structure_in_HSE06": {"point_group_within_0.04_Å": "1", "in_words": "One F has 2 Al at 1.97 to 1.98 Å and 2 La at 2.68 to 2.71 Å, and lies on a site of O, which in the perfect crystal has 6 neighbours at a mean 2.42 Å. A site of La, which in the perfect crystal has 12 neighbours at a mean 2.68 Å, is empty, with 1 F at 2.47 Å, 1 O at 2.48 Å and 10 O at 2.70 to 2.91 Å from its middle. The largest moments, in μB, are 0.71 on O.", "nearest_atoms_Å": ["F 0.63 -1.08 0.01", "Al 2.10 -0.44 -1.14", "Al -0.68 -2.05 1.13", "O -3.10 1.07 -0.03", "La 2.04 -0.42 2.19", "O 2.29 1.07 -0.05", "O -2.06 -1.45 0.00", "O -0.79 -0.58 2.27", "O 0.73 3.39 0.00", "La -0.64 -2.00 -2.20", "O 0.87 0.36 -2.28", "O 0.85 1.71 2.24", "O -0.77 2.65 -2.25", "O -1.95 1.98 2.25", "O -1.94 0.08 -2.29", "O -2.06 3.59 0.03"]}, "Bader_charges_and_volumes_in_HSE06": "F -0.91 e and 11.8 Å³", "elastic_dipole_eV": {"HSE06": [0.3, -2.9, 1.5, -1.1, 1.0, -1.4], "DD-r²SCAN": [1.1, -2.7, 1.2, -1.1, 1.0, -1.2], "HSEsol": [0.4, -3.0, 1.5, -1.3, 1.1, -1.8]}, "relaxation_volume_Å3": {"HSE06": -0.3, "DD-r²SCAN": -0.1, "HSEsol": -0.3}, "relaxation_volume_with_the_Fermi_level_at_the_conduction_band_Å3": {"HSE06": 1.1, "DD-r²SCAN": 1.2, "HSEsol": 1.4}, "slopes_of_the_formation_energy": {"meV_per_%_of_biaxial_strain": {"(0 0 1)": {"HSE06": 33, "DD-r²SCAN": 21, "HSEsol": 33}}, "meV_per_%_of_strain_under_uniaxial_stress": {"[1 0 0]": {"HSE06": -25, "DD-r²SCAN": -31, "HSEsol": -32}, "[1 1 0]": {"HSE06": 48, "DD-r²SCAN": 45, "HSEsol": 58}, "[0 1 0]": {"HSE06": -1, "DD-r²SCAN": 1, "HSEsol": -8}}}}, {"charge": -2, "net_spin_μB": 0, "structure_in_HSE06": {"point_group_within_0.1_Å": "2", "in_words": "One F has 2 Al at 1.98 Å and 2 La at 2.70 Å, and lies on a site of O, which in the perfect crystal has 6 neighbours at a mean 2.42 Å. A site of La, which in the perfect crystal has 12 neighbours at a mean 2.68 Å, is empty, with 1 F at 2.44 Å and 11 O at 2.70 to 2.92 Å from its middle.", "nearest_atoms_Å": ["F 0.62 -1.07 0.00", "Al 2.12 -0.45 -1.13", "Al -0.67 -2.06 1.14", "La 2.06 -0.44 2.19", "La -0.65 -2.00 -2.19", "O -0.73 -0.61 2.31", "O 2.28 1.08 -0.07", "O -2.08 -1.44 0.07", "O 0.90 0.33 -2.31", "O 0.72 3.40 0.05", "O -3.31 1.08 -0.05", "O -1.92 1.94 2.23", "O -0.71 2.63 -2.23", "O 0.89 1.69 2.27", "O -1.90 0.08 -2.27", "O -2.06 3.58 0.00"]}, "Bader_charges_and_volumes_in_HSE06": "F -0.91 e and 11.8 Å³", "elastic_dipole_eV": {"HSE06": [-5.1, -1.2, 5.2, 0.4, 0.7, -3.4], "DD-r²SCAN": [-4.9, -1.2, 4.5, 0.4, 0.7, -3.2], "r²SCAN": [-5.0, -1.5, 3.9, 0.5, 0.8, -3.1], "HSEsol": [-5.3, -0.9, 5.3, 0.5, 0.9, -3.8]}, "relaxation_volume_Å3": {"HSE06": -0.4, "DD-r²SCAN": -0.5, "r²SCAN": -0.8, "HSEsol": -0.4}, "relaxation_volume_with_the_Fermi_level_at_the_conduction_band_Å3": {"HSE06": 2.5, "DD-r²SCAN": 2.2, "r²SCAN": 1.1, "HSEsol": 3.2}, "slopes_of_the_formation_energy": {"meV_per_%_of_biaxial_strain": {"(0 0 1)": {"HSE06": 87, "DD-r²SCAN": 80, "r²SCAN": 83, "HSEsol": 87}}, "meV_per_%_of_strain_under_uniaxial_stress": {"[1 0 0], [1 1 0]": {"HSE06": 52, "DD-r²SCAN": 49, "r²SCAN": 49, "HSEsol": 56}, "[0 1 0]": {"HSE06": -47, "DD-r²SCAN": -42, "r²SCAN": -42, "HSEsol": -63}}}}], "levels": [{"transition": "(0/-1)", "above_the_valence_band_eV": {"HSE06": 0.54, "DD-r²SCAN": 1.0, "HSEsol": 0.48}, "growth_of_its_distance_from_the_valence_band_meV_per_GPa": {"HSE06": -2, "DD-r²SCAN": -4, "HSEsol": -2}, "growth_of_its_distance_from_the_conduction_band_meV_per_GPa": {"HSE06": -7, "DD-r²SCAN": -5, "HSEsol": -9}}, {"transition": "(-1/-2)", "above_the_valence_band_eV": {"HSE06": 0.63, "DD-r²SCAN": 1.09, "HSEsol": 0.57}, "growth_of_its_distance_from_the_valence_band_meV_per_GPa": {"HSE06": 0, "DD-r²SCAN": -2, "HSEsol": 0}, "growth_of_its_distance_from_the_conduction_band_meV_per_GPa": {"HSE06": -9, "DD-r²SCAN": -6, "HSEsol": -11}}], "agreement_of_the_methods": "Each of the defect's volumes and slopes has 3 to 4 methods. Of the 15 that aren't close to zero, they differ on the sign of 1 (the uniaxial slope for the charge -1 on [0 1 0]), and their range is a median 36% of the largest size. They agree on the order of the charges' volumes.", "series_in_HSE06": {"hydrostatic_pressure": {"volume_change_%": [-1.5, 0.0, 1.5], "pressure_GPa": [3.1, 0.0, -2.89], "band_gap_eV": [5.426, 5.456, 5.486], "charge_0": {"change_in_formation_energy_meV": [-3, 0, -5], "mean_distance_from_F_to_its_2_nearest_Al_Å": [1.957, 1.972, 1.988], "mean_distance_from_an_empty_site_of_La_to_its_neighbours_Å": [2.724, 2.743, 2.762]}, "charge_-1": {"change_in_formation_energy_meV": [-11, 0, 3], "mean_distance_from_F_to_its_2_nearest_Al_Å": [1.961, 1.976, 1.992], "mean_distance_from_an_empty_site_of_La_to_its_neighbours_Å": [2.74, 2.758, 2.777]}, "charge_-2": {"change_in_formation_energy_meV": [-14, 0, 6], "mean_distance_from_F_to_its_2_nearest_Al_Å": [1.965, 1.981, 1.997], "mean_distance_from_an_empty_site_of_La_to_its_neighbours_Å": [2.755, 2.773, 2.792]}, "(0/-1)_above_the_valence_band_eV": [0.534, 0.542, 0.55], "(-1/-2)_above_the_valence_band_eV": [0.629, 0.632, 0.635]}, "biaxial_strain_on_(0 0 1)": {"strain_%": [-2.0, -1.0, 0.0, 1.0, 2.0], "stress_GPa": [-9.81, -4.72, 0.0, 4.4, 8.5], "volume_change_per_unit_strain": 1.55, "band_gap_eV": [5.244, 5.36, 5.456, 5.516, 5.526], "rise_of_the_valence_top_beyond_its_mean_slope_meV": [13, 3, 0, 23, 87], "charge_0": {"change_in_formation_energy_meV": [null, -11, 0, -12, -48], "mean_distance_from_F_to_its_2_nearest_Al_Å": [null, 1.953, 1.972, 1.992, 2.013], "mean_distance_from_an_empty_site_of_La_to_its_neighbours_Å": [null, 2.724, 2.743, 2.763, 2.782]}, "charge_-1": {"change_in_formation_energy_meV": [100, -55, 0, -4, -73], "mean_distance_from_F_to_its_2_nearest_Al_Å": [1.941, 1.959, 1.976, 1.995, 2.016], "mean_distance_from_an_empty_site_of_La_to_its_neighbours_Å": [2.72, 2.739, 2.758, 2.778, 2.797]}, "charge_-2": {"change_in_formation_energy_meV": [-69, -150, 0, 8, -101], "mean_distance_from_F_to_its_2_nearest_Al_Å": [1.942, 1.961, 1.981, 1.999, 2.018], "mean_distance_from_an_empty_site_of_La_to_its_neighbours_Å": [2.736, 2.755, 2.773, 2.792, 2.811]}, "(0/-1)_above_the_valence_band_eV": [null, 0.497, 0.542, 0.549, 0.516], "(-1/-2)_above_the_valence_band_eV": [0.463, 0.537, 0.632, 0.644, 0.605]}, "uniaxial_stress_along_[1 0 0]_unless_another_is_named": {"strain_%": [-1.0, 0.0, 1.0], "stress_GPa": [-2.82, 0.0, 3.0], "volume_change_per_unit_strain": 0.34, "band_gap_eV": [4.99, 5.456, 5.163], "rise_of_the_valence_top_beyond_its_mean_slope_meV": [78, 0, 32], "charge_0": {"direction": ["[1 0 0]", null, "[1 1 0]"], "change_in_formation_energy_meV": [13, 0, 20], "mean_distance_from_F_to_its_2_nearest_Al_Å": [1.986, 1.972, 1.986], "mean_distance_from_an_empty_site_of_La_to_its_neighbours_Å": [2.74, 2.743, 2.748]}, "charge_-1": {"direction": ["[1 1 0]", null, "[1 0 0]"], "change_in_formation_energy_meV": [-95, 0, -29], "mean_distance_from_F_to_its_2_nearest_Al_Å": [1.964, 1.976, 1.99], "mean_distance_from_an_empty_site_of_La_to_its_neighbours_Å": [2.754, 2.758, 2.764]}, "charge_-2": {"direction": ["[1 0 0]", null, "[0 1 0]"], "change_in_formation_energy_meV": [-172, 0, -65], "mean_distance_from_F_to_its_2_nearest_Al_Å": [1.968, 1.981, 1.966], "mean_distance_from_an_empty_site_of_La_to_its_neighbours_Å": [2.769, 2.773, 2.777]}, "(0/-1)_above_the_valence_band_eV": [0.434, 0.542, 0.493], "(-1/-2)_above_the_valence_band_eV": [0.556, 0.632, 0.596]}}, "run_times": ["HSE06 relaxation and search for lower states of the perfect supercell, in the DFT code (160 atoms): 37 s on one H200.", "HSE06 relaxation and search for lower states, in the DFT code, 3 runs (159 atoms): 32 to 43 s each on one H100.", "HSE06 relaxations and searches for lower states under strain of the perfect supercell, in the DFT code, 5 runs (160 atoms): 50 to 96 s each on one H200.", "HSE06 relaxations and searches for lower states under strain, in the DFT code, 3 runs (159 atoms): 204 to 286 s each on one H100.", "DD-r²SCAN relaxation and search for lower states of the perfect supercell, in the DFT code (160 atoms): 49 s on one H200.", "DD-r²SCAN relaxation and search for lower states, in the DFT code, 3 runs (159 atoms): 40 to 60 s each on one H100.", "r²SCAN relaxation and search for lower states of the perfect supercell, in the DFT code (160 atoms): 339 s on 8 vCPUs (AMD EPYC).", "r²SCAN relaxation and search for lower states, in the DFT code, 3 runs (159 atoms): 443 to 882 s each on 8 vCPUs (Intel Xeon).", "HSEsol relaxation and search for lower states of the perfect supercell, in the DFT code (160 atoms): 37 s on one H200.", "HSEsol relaxation and search for lower states, in the DFT code, 3 runs (159 atoms): 42 to 55 s each on one H100."]}